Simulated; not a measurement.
{"material": "P6₃/mmc BaAgSb(0001) on C2/c Ta₂O₅(100)", "family": "junctions of semiconductors and insulators", "design": {"substrate": "Ta2O5", "film": "BaAgSb", "fit": 1}, "method": "One abrupt interface between two stoichiometric slabs in vacuum, at 0 K, with the film strained to the substrate. Indices are on the axes of each space group's standard setting. Each crystal was relaxed beforehand in r²SCAN+rVV10 in VASP. The learned potential PET-MAD ranked its faces and endings, and with D3 chose the arrangement, and but for magnetic metals and some other magnets set the film's thinning and inner displacements and each slab's far face, which DFT holds as they are. r²SCAN+rVV10 in our DFT code (PAW, 480 eV, dipole correction) relaxed up to 6 Å on each side of the interface, and the same atoms of each slab alone, for up to three pairs of endings. The values are those of the pair with the highest work of separation less the cost of its two cuts, which is the potential's less what the bare slabs gain in DFT. Band edges are those of the unstrained bulk crystals in HSE06, plus any spin–orbit shift from r²SCAN in VASP, lined up by the atoms' potentials in each slab's middle, and followed to the interface along any field there.", "check_against_measurements": {"summary": "The valence offsets were compared with published measurements on 103 pairs, whatever face was measured, and the conduction offsets on 40, many of them derived from measured gaps. They were 0.91 and 0.93 eV off (root mean square). Half of the valence offsets were within 0.38 eV, but 19 missed by over 1 eV, and the worst by 3.9 eV. Sorted afterwards, those with a face that is said to be made neutral by a partly filled plane, or with a warning of a field, did no better than predicting no change, and those with a gap of over 6 eV were about 1.2 eV off. The work and the dipole are unchecked. About a fifth of the library was added after this comparison: most of its magnets, ordered alloys and semimetals, every crystal of over 24 atoms, and those with Pr, Nd or a noble gas.", "properties": {"valence offset": {"bar": "missed, with a mean error in a change of 0.92 eV, against a bar of 0.35 and 1.76 for predicting no change", "least_change_taken_as_resolved": "0.95 eV"}, "conduction offset": {"bar": "missed, with a mean error in a change of 0.70 eV, against a bar of 0.35 and 1.42 for predicting no change", "least_change_taken_as_resolved": "0.95 eV"}}}, "known_limit": "Our DFT code often warns that a k-mesh, which is shifted off Γ, lacks the crystal's symmetry. For 107 bulk crystals with that warning, the HSE06 gaps were within 0.1 eV of VASP's. Its effect on the slabs is untested.", "warnings": ["This is the B form of Ta₂O₅, which is made under pressure, and not the form of usual films.", "Nothing tests how far the two crystals would react in time, or whether this interface could be grown. Other faces, endings or oxygen contents can give very different values."], "caution": "Some of these results are doubtful; see the notes after them.", "substrate": {"formula": "Ta2O5", "space_group": "C2/c", "lattice_lengths_A": [12.798, 4.838, 5.511], "face": "(100)", "cells_in_the_ending": 1, "outer_planes_before_relaxing": "O₂, Ta₂ at 0.8 Å, O₂ at 1.2 Å, O₂ at 2.5 Å", "on_the_relaxed_bare_face": "each element's outermost atom lies at a depth of 0.0 Å for O and 0.8 Å for Ta", "hse06_gap_eV": 4.69, "r2scan_rvv10_gap_without_spin_orbit_coupling_eV": 3.68, "spin_orbit_coupling_included": true, "bare_ionisation_energy_eV": 8.86, "bare_electron_affinity_eV": 4.18}, "film": {"formula": "BaAgSb", "space_group": "P6_3/mmc", "lattice_lengths_A": [4.844, 4.844, 9.208], "face": "(0001)", "cells_in_the_ending": 2, "outer_planes_before_relaxing": "Ba, Ag₂Sb₂ at 2.3 Å", "on_the_relaxed_bare_face": "each element's outermost atom lies at a depth of 0.0 Å for Ba, 1.7 Å for Sb and 1.8 Å for Ag", "note": "The lattice lengths are the unstrained crystal's, and the bare levels the strained film's.", "hse06_gap_eV": 0.35, "r2scan_rvv10_gap_without_spin_orbit_coupling_eV": 0.26, "spin_orbit_coupling_included": true, "bare_ionisation_energy_eV": 1.04, "bare_electron_affinity_eV": 0.69}, "fit": "4 cells of BaAgSb(0001) on 3 of Ta₂O₅(100), with [2-1-10] along [010], in 80.0 Å² and 186 atoms; the film is strained by −0.1% and −1.5% in the plane and +0.9% along its normal", "values": {"valence_offset_eV": 4.93, "conduction_offset_eV": 0.6, "work_of_separation_J_per_m2": 0.64, "shortest_distance_across_A": 2.72, "interface_dipole_eV": -2.89, "alignment": "a broken gap (type III), with the lower conduction edge in Ta₂O₅ and the higher valence edge in BaAgSb"}, "standard_errors": {"valence_offset_eV": 0.2, "conduction_offset_eV": 0.2, "interface_dipole_eV": 0.2}, "definitions": {"valence_offset_eV": "The film's valence edge less the substrate's.", "conduction_offset_eV": "The film's conduction edge less the substrate's.", "work_of_separation_J_per_m2": "The energy to part the interface into two relaxed slabs, with the film still strained.", "shortest_distance_across_A": "The shortest distance between an atom of the substrate and one of the film.", "interface_dipole_eV": "How far joining raises the film's levels against the substrate's, from where a common vacuum level puts them.", "standard_errors": "Rough allowances for tied endings, a field in a slab, charge in r²SCAN's bands or a semimetal's gap on the k-mesh. They aren't statistical, and leave out the method's own error."}, "search": ["the learned potential PET-MAD, with D3's dispersion, relaxed 32 placings, and has a work of separation of 0.97 J/m² for this one", "Ta₂O₅ ends, before relaxing and in one cell of its face, in O₂, Ta₂ at 0.8 Å, O₂ at 1.2 Å, O₂ at 2.5 Å", "BaAgSb(0001) is made neutral by a partly filled outer plane, and ends, before relaxing and in 2 cells of its face, in Ba, Ag₂Sb₂ at 2.3 Å"], "other_endings": [], "bonding": "shortest distance across 2.72 Å (Ba–O, the film's atom first); contacts within 1.17 times their covalent radii and 0.7 Å of both atoms' shortest: Ba–O 5.0 per nm² at 2.72–2.75 Å", "structure": {"cell_A": [[4.838, 0.0, 0.0], [0.0, 16.533, 0.0], [0.0, 0.0, 56.0]], "symbols": "O O Ta Ta O O O O O O Ta Ta O O O O Ta Ta O O O O O O Ta Ta O O O O Ta Ta O O O O O O Ta Ta O O O O Ta Ta O O O O O O Ta Ta O O O O Ta Ta O O O O O O Ta Ta O O O O Ta Ta O O O O O O Ta Ta O O O O Ta Ta O O O O O O Ta Ta O O O O Ta Ta O O O O O O Ta Ta O O O O Ta Ta O O O O O O Ta Ta O O Ba Ag Sb Ag Sb Ba Ba Ag Sb Ag Sb Ba Ba Ag Sb Ag Sb Ba Ba Ag Sb Ag Sb Ba Ba Ag Sb Ag Sb Ba Ba Ag Sb Ag Sb Ba Ba Ag Sb Ag Sb Ba Ba Ag Sb Ag Sb Ba Ba Ag Sb Ag Sb Ba Ba Ag Sb Ag Sb Ba", "substrate_atoms": 126, "positions_from_the_learned_potential_A": [[0.14, 5.14, 6.64], [4.69, 2.39, 6.63], [1.07, 3.65, 7.44], [3.75, 0.89, 7.44], [2.27, 2.12, 7.45], [2.56, 4.88, 7.45], [4.34, 0.99, 9.24], [0.49, 3.74, 9.24], [2.7, 2.86, 10.58], [2.14, 0.11, 10.58], [3.64, 1.34, 10.97], [1.2, 4.09, 10.97], [4.49, 5.05, 11.79], [0.35, 2.29, 11.79], [2.77, 1.22, 12.89], [2.07, 3.98, 12.89], [3.61, 4.94, 13.71], [1.23, 2.19, 13.71], [4.56, 3.41, 14.09], [0.27, 0.66, 14.09], [1.96, 2.55, 15.44], [2.88, 5.3, 15.44], [0.27, 4.44, 16.78], [4.56, 1.68, 16.78], [1.23, 2.91, 17.17], [3.61, 0.15, 17.17], [2.07, 1.12, 17.98], [2.77, 3.88, 17.98], [0.34, 2.8, 19.11], [4.49, 0.04, 19.11], [1.21, 0.97, 19.84], [3.63, 3.73, 19.87], [2.14, 4.98, 20.32], [2.69, 2.23, 20.32], [4.36, 4.12, 21.65], [0.45, 1.37, 21.6], [2.52, 0.21, 23.41], [2.29, 2.97, 23.39], [3.77, 4.23, 23.4], [1.1, 1.47, 23.32], [4.72, 2.71, 24.3], [0.13, 5.5, 24.24], [0.14, 10.65, 6.64], [4.69, 7.9, 6.63], [1.07, 9.16, 7.44], [3.75, 6.4, 7.44], [2.27, 7.63, 7.45], [2.56, 10.39, 7.45], [4.34, 6.5, 9.24], [0.49, 9.25, 9.24], [2.7, 8.37, 10.58], [2.14, 5.62, 10.58], [3.64, 6.85, 10.97], [1.2, 9.61, 10.97], [4.49, 10.56, 11.79], [0.35, 7.8, 11.79], [2.77, 6.73, 12.89], [2.07, 9.49, 12.89], [3.61, 10.45, 13.71], [1.23, 7.7, 13.71], [4.56, 8.93, 14.09], [0.27, 6.17, 14.09], [1.96, 8.06, 15.44], [2.88, 10.81, 15.44], [0.27, 9.95, 16.78], [4.56, 7.19, 16.78], [1.23, 8.42, 17.17], [3.61, 5.66, 17.17], [2.07, 6.63, 17.98], [2.77, 9.39, 17.98], [0.35, 8.3, 19.11], [4.49, 5.55, 19.12], [1.21, 6.49, 19.87], [3.62, 9.24, 19.84], [2.15, 10.49, 20.32], [2.7, 7.74, 20.32], [4.39, 9.64, 21.6], [0.48, 6.88, 21.65], [2.55, 5.73, 23.38], [2.33, 8.48, 23.41], [3.75, 9.74, 23.33], [1.08, 6.96, 23.4], [4.75, 8.3, 24.3], [0.13, 10.98, 24.3], [0.14, 16.16, 6.64], [4.69, 13.41, 6.63], [1.07, 14.67, 7.44], [3.75, 11.91, 7.44], [2.27, 13.14, 7.45], [2.56, 15.9, 7.45], [4.34, 12.01, 9.24], [0.49, 14.76, 9.24], [2.7, 13.89, 10.58], [2.14, 11.13, 10.58], [3.64, 12.36, 10.97], [1.2, 15.12, 10.97], [4.49, 16.07, 11.79], [0.35, 13.31, 11.79], [2.77, 12.24, 12.89], [2.07, 15.0, 12.89], [3.61, 15.97, 13.71], [1.23, 13.21, 13.71], [4.56, 14.44, 14.09], [0.27, 11.68, 14.09], [1.96, 13.57, 15.44], [2.88, 16.33, 15.44], [0.27, 15.46, 16.78], [4.56, 12.7, 16.78], [1.23, 13.93, 17.17], [3.61, 11.17, 17.17], [2.07, 12.14, 17.98], [2.77, 14.9, 17.98], [0.35, 13.82, 19.12], [4.49, 11.07, 19.11], [1.21, 12.0, 19.87], [3.63, 14.76, 19.87], [2.14, 16.0, 20.32], [2.7, 13.25, 20.32], [4.36, 15.15, 21.65], [0.48, 12.38, 21.65], [2.55, 11.24, 23.39], [2.3, 13.99, 23.37], [3.77, 15.23, 23.4], [1.08, 12.5, 23.4], [4.72, 13.76, 24.24], [0.1, 0.03, 24.3], [2.42, 5.43, 49.37], [0.01, 4.17, 47.26], [2.43, 2.85, 47.26], [2.42, 0.15, 47.54], [0.0, 15.26, 47.6], [2.42, 5.64, 45.07], [0.0, 1.42, 45.12], [2.43, 2.86, 42.77], [0.01, 4.23, 42.77], [0.01, 15.25, 42.77], [2.43, 0.09, 42.77], [2.42, 5.61, 40.45], [0.01, 1.47, 40.45], [0.0, 4.22, 38.12], [2.42, 2.85, 38.12], [2.42, 0.09, 38.12], [0.01, 15.25, 38.12], [2.43, 5.6, 35.8], [0.01, 1.47, 35.8], [2.43, 2.86, 33.48], [0.01, 4.23, 33.48], [0.01, 15.25, 33.48], [2.43, 0.09, 33.48], [2.43, 5.56, 31.08], [4.8, 1.5, 31.1], [4.77, 4.25, 28.73], [2.33, 2.84, 28.78], [2.36, 0.04, 28.9], [4.8, 15.24, 28.98], [4.62, 1.38, 26.63], [2.42, 13.7, 49.37], [0.01, 12.44, 47.26], [2.43, 11.12, 47.26], [2.42, 8.41, 47.54], [0.0, 6.99, 47.6], [2.42, 13.9, 45.07], [0.0, 9.69, 45.12], [2.43, 11.12, 42.77], [0.01, 12.49, 42.77], [0.01, 6.99, 42.77], [2.43, 8.36, 42.77], [2.42, 13.87, 40.45], [0.01, 9.74, 40.45], [0.0, 12.49, 38.12], [2.42, 11.12, 38.12], [2.42, 8.36, 38.12], [0.01, 6.99, 38.12], [2.43, 13.87, 35.8], [0.01, 9.74, 35.8], [2.43, 11.12, 33.48], [0.01, 12.49, 33.48], [0.01, 6.99, 33.48], [2.43, 8.36, 33.48], [2.42, 13.83, 31.08], [0.05, 9.76, 31.1], [0.1, 12.52, 28.73], [2.53, 11.1, 28.78], [2.49, 8.31, 28.9], [0.05, 6.98, 28.97], [0.24, 9.65, 26.63]], "relaxed_positions_A": [[0.14, 5.14, 6.64], [4.69, 2.39, 6.63], [1.07, 3.65, 7.44], [3.75, 0.89, 7.44], [2.27, 2.12, 7.45], [2.56, 4.88, 7.45], [4.34, 0.99, 9.24], [0.49, 3.74, 9.24], [2.7, 2.86, 10.58], [2.14, 0.11, 10.58], [3.64, 1.34, 10.97], [1.2, 4.09, 10.97], [4.49, 5.05, 11.79], [0.35, 2.29, 11.79], [2.77, 1.22, 12.89], [2.07, 3.98, 12.89], [3.61, 4.94, 13.71], [1.23, 2.19, 13.71], [4.56, 3.41, 14.09], [0.27, 0.66, 14.09], [1.96, 2.55, 15.44], [2.88, 5.3, 15.44], [0.27, 4.44, 16.78], [4.56, 1.68, 16.78], [1.23, 2.91, 17.17], [3.61, 0.15, 17.17], [2.07, 1.12, 17.98], [2.77, 3.88, 17.98], [0.35, 2.82, 19.1], [4.49, 0.06, 19.1], [1.21, 1.02, 19.86], [3.64, 3.78, 19.89], [2.15, 5.02, 20.31], [2.68, 2.26, 20.31], [4.36, 4.11, 21.67], [0.45, 1.36, 21.62], [2.53, 0.21, 23.44], [2.29, 2.97, 23.39], [3.76, 4.23, 23.43], [1.1, 1.47, 23.34], [4.71, 2.7, 24.29], [0.13, 5.48, 24.25], [0.14, 10.65, 6.64], [4.69, 7.9, 6.63], [1.07, 9.16, 7.44], [3.75, 6.4, 7.44], [2.27, 7.63, 7.45], [2.56, 10.39, 7.45], [4.34, 6.5, 9.24], [0.49, 9.25, 9.24], [2.7, 8.37, 10.58], [2.14, 5.62, 10.58], [3.64, 6.85, 10.97], [1.2, 9.61, 10.97], [4.49, 10.56, 11.79], [0.35, 7.8, 11.79], [2.77, 6.73, 12.89], [2.07, 9.49, 12.89], [3.61, 10.45, 13.71], [1.23, 7.7, 13.71], [4.56, 8.93, 14.09], [0.27, 6.17, 14.09], [1.96, 8.06, 15.44], [2.88, 10.81, 15.44], [0.27, 9.95, 16.78], [4.56, 7.19, 16.78], [1.23, 8.42, 17.17], [3.61, 5.66, 17.17], [2.07, 6.63, 17.98], [2.77, 9.39, 17.98], [0.35, 8.33, 19.1], [4.49, 5.58, 19.11], [1.2, 6.54, 19.89], [3.63, 9.29, 19.86], [2.16, 10.53, 20.31], [2.69, 7.77, 20.31], [4.39, 9.62, 21.62], [0.49, 6.87, 21.67], [2.55, 5.73, 23.38], [2.31, 8.48, 23.44], [3.74, 9.73, 23.34], [1.08, 6.95, 23.43], [4.73, 8.28, 24.29], [0.13, 10.96, 24.3], [0.14, 16.16, 6.64], [4.69, 13.41, 6.63], [1.07, 14.67, 7.44], [3.75, 11.91, 7.44], [2.27, 13.14, 7.45], [2.56, 15.9, 7.45], [4.34, 12.01, 9.24], [0.49, 14.76, 9.24], [2.7, 13.89, 10.58], [2.14, 11.13, 10.58], [3.64, 12.36, 10.97], [1.2, 15.12, 10.97], [4.49, 16.07, 11.79], [0.35, 13.31, 11.79], [2.77, 12.24, 12.89], [2.07, 15.0, 12.89], [3.61, 15.97, 13.71], [1.23, 13.21, 13.71], [4.56, 14.44, 14.09], [0.27, 11.68, 14.09], [1.96, 13.57, 15.44], [2.88, 16.33, 15.44], [0.27, 15.46, 16.78], [4.56, 12.7, 16.78], [1.23, 13.93, 17.17], [3.61, 11.17, 17.17], [2.07, 12.14, 17.98], [2.77, 14.9, 17.98], [0.35, 13.84, 19.11], [4.49, 11.09, 19.1], [1.2, 12.05, 19.89], [3.64, 14.8, 19.89], [2.15, 16.04, 20.31], [2.69, 13.28, 20.31], [4.35, 15.14, 21.67], [0.48, 12.37, 21.67], [2.55, 11.24, 23.39], [2.29, 13.99, 23.38], [3.76, 15.22, 23.43], [1.08, 12.49, 23.43], [4.71, 13.75, 24.25], [0.11, 0.02, 24.29], [2.42, 5.41, 49.35], [0.01, 4.15, 47.24], [2.43, 2.83, 47.24], [2.42, 0.12, 47.52], [0.0, 15.23, 47.58], [2.42, 5.61, 45.05], [0.0, 1.4, 45.1], [2.43, 2.83, 42.75], [0.01, 4.2, 42.75], [0.01, 15.23, 42.75], [2.43, 0.07, 42.75], [2.42, 5.58, 40.43], [0.01, 1.45, 40.43], [0.0, 4.2, 38.1], [2.42, 2.83, 38.1], [2.42, 0.06, 38.1], [0.01, 15.23, 38.1], [2.43, 5.58, 35.78], [0.01, 1.45, 35.78], [2.43, 2.83, 33.46], [0.01, 4.2, 33.46], [0.01, 15.23, 33.46], [2.43, 0.07, 33.46], [2.43, 5.55, 31.08], [4.81, 1.47, 31.13], [4.75, 4.23, 28.7], [2.32, 2.84, 28.72], [2.36, 0.01, 28.85], [4.79, 15.23, 28.89], [4.63, 1.36, 26.67], [2.42, 13.67, 49.35], [0.01, 12.41, 47.24], [2.43, 11.09, 47.24], [2.42, 8.39, 47.52], [0.0, 6.96, 47.58], [2.42, 13.88, 45.05], [0.0, 9.66, 45.1], [2.43, 11.1, 42.75], [0.01, 12.47, 42.75], [0.01, 6.96, 42.75], [2.43, 8.33, 42.75], [2.42, 13.85, 40.43], [0.01, 9.71, 40.43], [0.0, 12.46, 38.1], [2.42, 11.09, 38.1], [2.42, 8.33, 38.1], [0.01, 6.96, 38.1], [2.43, 13.84, 35.78], [0.01, 9.71, 35.78], [2.43, 11.1, 33.46], [0.01, 12.47, 33.46], [0.01, 6.96, 33.46], [2.43, 8.33, 33.46], [2.42, 13.82, 31.08], [0.04, 9.73, 31.13], [0.1, 12.49, 28.7], [2.53, 11.11, 28.72], [2.49, 8.28, 28.85], [0.06, 6.96, 28.89], [0.22, 9.63, 26.66]], "largest_force_eV_per_A": 0.077}, "notes_on_the_results": {"warnings": ["The slab of Ta₂O₅ carries a field, by which its levels are put 0.25 eV lower at the interface than in its middle. The values are less sure for that.", "BaAgSb's bare levels, and so the dipole, are those of its partly filled plane, and may be far from a real surface's. So may the line-up, where the crystals hardly bond.", "In r²SCAN's narrower gaps the two crystals' bands overlap, so charge that passes between them may make the offsets too small."]}, "run_times": ["structure search with the learned potential PET-MAD and D3 (186 atoms): 418 s on 16 vCPUs (AMD EPYC).", "r²SCAN+rVV10 potentials and edges of a bulk crystal in our DFT code, 2 runs (6 to 14 atoms): 6 to 9 s each on 16 vCPUs (AMD EPYC, Intel Xeon).", "HSE06 band edges of a bulk crystal in our DFT code, 2 runs (6 to 14 atoms): 10 to 11 s each on 16 vCPUs (AMD EPYC).", "r²SCAN+rVV10 relaxation of a slab in our DFT code, 3 runs (60 to 186 atoms): 86 to 837 s each on 16 vCPUs (AMD EPYC, Intel Xeon).", "r²SCAN+rVV10 single point of a slab in our DFT code, 2 runs (126 to 186 atoms): 70 to 416 s each on 16 vCPUs (AMD EPYC).", "r²SCAN+rVV10 single point of a slab in our DFT code (60 atoms): 374 s on 16 vCPUs (AMD EPYC)."]}